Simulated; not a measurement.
{"material": "R-3c LaAlO₃(10-14) on F-43m GaN(110)", "family": "junctions of semiconductors and insulators", "design": {"substrate": "GaN F-43m", "film": "LaAlO3", "fit": 1}, "method": "One abrupt interface between two stoichiometric slabs in vacuum, at 0 K, with the film strained to the substrate. Indices are on the axes of each space group's standard setting. Each crystal was relaxed beforehand in r²SCAN+rVV10 in VASP. The learned potential PET-MAD ranked its faces and endings, and with D3 chose the arrangement, and but for magnetic metals and some other magnets set the film's thinning and inner displacements and each slab's far face, which DFT holds as they are. r²SCAN+rVV10 in our DFT code (PAW, 480 eV, dipole correction) relaxed up to 6 Å on each side of the interface, and the same atoms of each slab alone, for up to three pairs of endings. The values are those of the pair with the highest work of separation less the cost of its two cuts, which is the potential's less what the bare slabs gain in DFT. Band edges are those of the unstrained bulk crystals in HSE06, plus any spin–orbit shift from r²SCAN in VASP, lined up by the atoms' potentials in each slab's middle, and followed to the interface along any field there.", "check_against_measurements": {"summary": "The valence offsets were compared with published measurements on 103 pairs, whatever face was measured, and the conduction offsets on 40, many of them derived from measured gaps. They were 0.91 and 0.93 eV off (root mean square). Half of the valence offsets were within 0.38 eV, but 19 missed by over 1 eV, and the worst by 3.9 eV. Sorted afterwards, those with a face that is said to be made neutral by a partly filled plane, or with a warning of a field, did no better than predicting no change, and those with a gap of over 6 eV were about 1.2 eV off. The work and the dipole are unchecked. About a fifth of the library was added after this comparison: most of its magnets, ordered alloys and semimetals, every crystal of over 24 atoms, and those with Pr, Nd or a noble gas.", "properties": {"valence offset": {"bar": "missed, with a mean error in a change of 0.92 eV, against a bar of 0.35 and 1.76 for predicting no change", "least_change_taken_as_resolved": "0.95 eV"}, "conduction offset": {"bar": "missed, with a mean error in a change of 0.70 eV, against a bar of 0.35 and 1.42 for predicting no change", "least_change_taken_as_resolved": "0.95 eV"}}}, "known_limit": "Our DFT code often warns that a k-mesh, which is shifted off Γ, lacks the crystal's symmetry. For 107 bulk crystals with that warning, the HSE06 gaps were within 0.1 eV of VASP's. Its effect on the slabs is untested.", "warnings": ["Nothing tests how far the two crystals would react in time, or whether this interface could be grown. Other faces, endings or oxygen contents can give very different values."], "caution": "Some of these results are doubtful; see the notes after them.", "substrate": {"formula": "GaN", "space_group": "F-43m", "lattice_lengths_A": [4.497, 4.497, 4.497], "face": "(110)", "cells_in_the_ending": 1, "outer_planes_before_relaxing": "GaN, GaN at 1.6 Å", "on_the_relaxed_bare_face": "each element's outermost atom lies at a depth of 0.0 Å for N and 0.2 Å for Ga", "hse06_gap_eV": 3.0, "r2scan_rvv10_gap_without_spin_orbit_coupling_eV": 2.14, "spin_orbit_coupling_included": true, "bare_ionisation_energy_eV": 6.66, "bare_electron_affinity_eV": 3.66}, "film": {"formula": "LaAlO3", "space_group": "R-3c", "lattice_lengths_A": [5.35, 5.35, 13.066], "face": "(10-14)", "cells_in_the_ending": 1, "outer_planes_before_relaxing": "O₂, La₂Al₂O₂ at 1.3 Å, O₄ at 2.6 Å (the cut goes through a plane of O₄, and leaves it partly filled, with O₂)", "on_the_relaxed_bare_face": "each element's outermost atom lies at a depth of 0.0 Å for O, 0.9 Å for La and 1.1 Å for Al", "note": "The lattice lengths are the unstrained crystal's, and the bare levels the strained film's.", "hse06_gap_eV": 5.24, "r2scan_rvv10_gap_without_spin_orbit_coupling_eV": 4.34, "spin_orbit_coupling_included": true, "bare_ionisation_energy_eV": 7.4, "bare_electron_affinity_eV": 2.16}, "fit": "1 cell of LaAlO₃(10-14) on 3 of GaN(110), with [1-210] along [1-1-2], in 42.9 Å² and 142 atoms; the film is strained by +3.0% and +2.9% in the plane and −1.2% along its normal", "values": {"valence_offset_eV": -1.81, "conduction_offset_eV": 0.43, "work_of_separation_J_per_m2": 2.29, "shortest_distance_across_A": 1.86, "interface_dipole_eV": -1.07, "alignment": "straddling (type I), with the lower conduction edge in GaN and the higher valence edge in GaN"}, "standard_errors": {}, "definitions": {"valence_offset_eV": "The film's valence edge less the substrate's.", "conduction_offset_eV": "The film's conduction edge less the substrate's.", "work_of_separation_J_per_m2": "The energy to part the interface into two relaxed slabs, with the film still strained.", "shortest_distance_across_A": "The shortest distance between an atom of the substrate and one of the film.", "interface_dipole_eV": "How far joining raises the film's levels against the substrate's, from where a common vacuum level puts them."}, "search": ["the learned potential PET-MAD, with D3's dispersion, relaxed 64 placings of 3 pairs of endings, and has a work of separation of 2.35 J/m² for this one", "GaN ends, before relaxing and in one cell of its face, in GaN, GaN at 1.6 Å", "LaAlO₃ ends, before relaxing and in one cell of its face, in O₂, La₂Al₂O₂ at 1.3 Å, O₄ at 2.6 Å (the cut goes through a plane of O₄, and leaves it partly filled, with O₂)"], "other_endings": ["in the same DFT with LaAlO₃ ending in O₂, La₂Al₂O₂ at 1.4 Å, O₄ at 2.7 Å (the cut goes through a plane of O₄, and leaves it partly filled, with O₂), which ranks 0.13 J/m² behind: valence offset −1.84 eV, conduction offset +0.40 eV, dipole −0.92 eV and work of separation 2.35 J/m², with a bare ionisation energy of 7.58 eV for LaAlO₃ and O–Ga nearest across (its joined cell's furthest atom, of O, moved 0.72 Å)", "in the same DFT with LaAlO₃ ending in O₂, La₂Al₂O₂ at 1.4 Å, O₄ at 2.7 Å (the cut goes through a plane of O₄, and leaves it partly filled, with O₂), which ranks 0.18 J/m² behind: valence offset −1.83 eV, conduction offset +0.41 eV, dipole −1.07 eV and work of separation 2.29 J/m², with a bare ionisation energy of 7.43 eV for LaAlO₃ and O–Ga nearest across (its joined cell's furthest atom, of O, moved 2.63 Å; less sure, for a rearranged joined cell and a rearranged bare slab)"], "bonding": "shortest distance across 1.86 Å (O–Ga, the film's atom first); contacts within 1.17 times their covalent radii and 0.7 Å of both atoms' shortest: O–Ga 7.0 per nm² at 1.86–2.02 Å, La–N 2.3 per nm² at 2.38 Å", "structure": {"cell_A": [[3.18, 4.497, 0.0], [-6.359, 4.497, 0.0], [0.0, 0.0, 50.4]], "symbols": "Ga N Ga N Ga N Ga N Ga N Ga N Ga N Ga N Ga N Ga N Ga N Ga N Ga N Ga N Ga N Ga N Ga N Ga N Ga N Ga N Ga N Ga N Ga N Ga N Ga N Ga N Ga N Ga N Ga N Ga N Ga N Ga N Ga N Ga N Ga N Ga N O O La La Al Al O O O O O O La La Al Al O O O O O O La La Al Al O O O O O O La La Al Al O O O O O O La La Al Al O O O O O O La La Al Al O O O O O O La La Al Al O O O O", "substrate_atoms": 72, "positions_from_the_learned_potential_A": [[-1.59, 6.96, 7.17], [-3.18, 3.36, 6.94], [-3.18, 4.51, 8.5], [-1.59, 5.61, 8.54], [-1.59, 6.75, 10.15], [-3.18, 7.88, 10.13], [-3.18, 4.5, 11.72], [-1.59, 5.62, 11.72], [-1.59, 6.74, 13.31], [-3.18, 7.87, 13.31], [-0.0, 4.5, 14.9], [-1.59, 5.62, 14.9], [-1.59, 6.74, 16.49], [-3.18, 3.37, 16.49], [-3.18, 4.5, 18.08], [-1.59, 5.62, 18.08], [-1.58, 6.74, 19.68], [-3.18, 7.85, 19.64], [-3.18, 4.52, 21.22], [-1.57, 5.62, 21.28], [-1.55, 6.75, 22.92], [-3.17, 7.81, 22.77], [-3.13, 4.63, 24.29], [-1.53, 5.67, 24.56], [1.59, 2.47, 7.17], [-3.18, 7.86, 6.94], [0.0, 0.02, 8.5], [-4.77, 5.61, 8.54], [1.59, 2.26, 10.15], [0.0, 3.38, 10.13], [0.0, 0.0, 11.72], [-4.77, 5.62, 11.72], [1.59, 2.25, 13.31], [0.0, 3.37, 13.31], [-3.18, 4.5, 14.9], [-4.77, 5.62, 14.9], [1.59, 2.25, 16.49], [-3.18, 7.87, 16.49], [0.0, 0.0, 18.08], [-4.77, 5.62, 18.08], [1.58, 2.25, 19.67], [-0.0, 3.37, 19.66], [-3.19, 8.98, 21.21], [-4.78, 5.62, 21.28], [-4.77, 6.72, 22.92], [-0.01, 3.33, 22.83], [-0.05, 0.08, 24.18], [-4.81, 5.61, 24.62], [-1.59, 2.47, 7.17], [0.0, 3.36, 6.94], [0.0, 4.51, 8.5], [1.59, 5.61, 8.54], [-1.59, 2.26, 10.15], [-3.18, 3.38, 10.13], [-0.0, 4.5, 11.72], [-1.59, 1.12, 11.72], [-1.59, 2.25, 13.31], [-3.18, 3.37, 13.31], [3.18, 4.5, 14.9], [1.59, 5.62, 14.9], [-1.59, 2.25, 16.49], [-0.0, 3.37, 16.49], [-0.0, 4.5, 18.08], [-1.59, 1.12, 18.08], [-1.59, 2.25, 19.65], [-3.18, 3.38, 19.65], [0.01, 4.49, 21.25], [1.58, 5.61, 21.22], [-1.64, 2.27, 22.8], [-3.19, 3.42, 22.79], [-0.02, 4.5, 24.34], [1.55, 5.59, 24.27], [-0.57, 6.06, 43.46], [0.65, 1.04, 43.45], [-1.53, 1.25, 42.55], [-4.67, 3.55, 42.55], [1.52, 2.23, 42.39], [-1.4, 4.84, 42.39], [0.13, 3.6, 42.46], [-3.16, 5.7, 42.46], [-2.34, 3.38, 41.47], [-3.78, 8.1, 41.47], [0.91, 1.46, 40.88], [-0.88, 5.67, 40.88], [-3.12, 5.77, 39.84], [0.07, 3.55, 39.84], [-3.12, 2.41, 39.85], [0.06, 0.16, 39.85], [-4.64, 3.62, 39.88], [-1.59, 1.19, 39.87], [-3.93, 7.85, 38.7], [-2.17, 3.62, 38.7], [-0.71, 5.99, 38.35], [0.68, 1.19, 38.35], [-1.53, 1.29, 37.22], [-4.71, 3.54, 37.22], [1.65, 2.41, 37.22], [-1.53, 4.66, 37.22], [0.16, 3.68, 37.23], [-3.22, 5.64, 37.21], [-2.29, 3.38, 36.01], [-3.77, 8.07, 36.01], [0.81, 1.46, 35.79], [-0.89, 5.76, 35.79], [-3.13, 5.79, 34.58], [0.06, 3.55, 34.58], [-3.13, 2.42, 34.58], [0.05, 0.17, 34.58], [-4.62, 3.69, 34.59], [1.55, 5.65, 34.57], [-3.89, 7.88, 33.37], [-2.18, 3.58, 33.37], [-0.78, 5.96, 33.15], [0.69, 1.27, 33.15], [-1.54, 1.3, 31.94], [-4.72, 3.55, 31.94], [1.64, 2.42, 31.94], [-1.54, 4.67, 31.94], [0.14, 3.69, 31.95], [-3.23, 5.65, 31.93], [-2.38, 3.39, 30.78], [-3.75, 8.09, 30.76], [0.86, 1.45, 30.46], [-0.91, 5.75, 30.48], [-3.18, 5.81, 29.36], [0.09, 3.58, 29.31], [-3.08, 2.41, 29.32], [-0.01, 0.18, 29.28], [-4.68, 3.64, 29.24], [-1.61, 1.2, 29.42], [2.24, 3.43, 28.18], [-2.06, 3.56, 28.19], [-0.61, 5.87, 27.77], [0.62, 1.28, 27.68], [-1.58, 1.41, 26.62], [-4.78, 3.46, 26.76], [-4.6, 6.83, 26.54], [-1.67, 4.65, 26.7], [-0.02, 3.7, 26.19], [-3.14, 5.76, 26.98], [-2.71, 3.46, 25.72], [-3.64, 8.1, 25.71]], "relaxed_positions_A": [[-1.59, 6.96, 7.17], [-3.18, 3.36, 6.94], [-3.18, 4.51, 8.5], [-1.59, 5.61, 8.54], [-1.59, 6.75, 10.15], [-3.18, 7.88, 10.13], [-3.18, 4.5, 11.72], [-1.59, 5.62, 11.72], [-1.59, 6.74, 13.31], [-3.18, 7.87, 13.31], [0.0, 4.5, 14.9], [-1.59, 5.62, 14.9], [-1.59, 6.74, 16.49], [-3.18, 3.37, 16.49], [-3.18, 4.5, 18.08], [-1.59, 5.62, 18.08], [-1.58, 6.74, 19.68], [-3.18, 7.85, 19.65], [-3.18, 4.52, 21.22], [-1.57, 5.62, 21.28], [-1.55, 6.75, 22.91], [-3.17, 7.81, 22.77], [-3.12, 4.64, 24.3], [-1.53, 5.67, 24.55], [1.59, 2.47, 7.17], [-3.18, 7.86, 6.94], [0.0, 0.02, 8.5], [-4.77, 5.61, 8.54], [1.59, 2.26, 10.15], [0.0, 3.38, 10.13], [0.0, 0.0, 11.72], [-4.77, 5.62, 11.72], [1.59, 2.25, 13.31], [0.0, 3.37, 13.31], [-3.18, 4.5, 14.9], [-4.77, 5.62, 14.9], [1.59, 2.25, 16.49], [-3.18, 7.87, 16.49], [0.0, 0.0, 18.08], [-4.77, 5.62, 18.08], [1.58, 2.24, 19.68], [-0.0, 3.37, 19.66], [-3.19, 8.98, 21.21], [-4.79, 5.62, 21.28], [-4.78, 6.72, 22.92], [-0.01, 3.33, 22.84], [-0.05, 0.08, 24.18], [-4.81, 5.61, 24.62], [-1.59, 2.47, 7.17], [0.0, 3.36, 6.94], [0.0, 4.51, 8.5], [1.59, 5.61, 8.54], [-1.59, 2.26, 10.15], [-3.18, 3.38, 10.13], [0.0, 4.5, 11.72], [-1.59, 1.12, 11.72], [-1.59, 2.25, 13.31], [-3.18, 3.37, 13.31], [3.18, 4.5, 14.9], [1.59, 5.62, 14.9], [-1.59, 2.25, 16.49], [0.0, 3.37, 16.49], [0.0, 4.5, 18.08], [-1.59, 1.12, 18.08], [-1.59, 2.25, 19.65], [-3.18, 3.38, 19.66], [0.01, 4.49, 21.25], [1.59, 5.62, 21.22], [-1.64, 2.27, 22.81], [-3.19, 3.43, 22.8], [-0.02, 4.51, 24.34], [1.55, 5.6, 24.27], [-0.56, 6.06, 43.48], [0.65, 1.04, 43.48], [-1.52, 1.25, 42.58], [-4.67, 3.55, 42.58], [1.52, 2.23, 42.41], [-1.4, 4.84, 42.42], [0.13, 3.6, 42.48], [-3.15, 5.7, 42.48], [-2.34, 3.38, 41.5], [-3.77, 8.1, 41.5], [0.91, 1.46, 40.9], [-0.88, 5.67, 40.91], [-3.12, 5.77, 39.87], [0.08, 3.55, 39.87], [-3.11, 2.41, 39.88], [0.07, 0.16, 39.88], [-4.63, 3.63, 39.91], [-1.58, 1.19, 39.89], [-3.92, 7.85, 38.73], [-2.16, 3.62, 38.73], [-0.7, 5.99, 38.38], [0.68, 1.19, 38.38], [-1.53, 1.29, 37.24], [-4.7, 3.54, 37.24], [1.65, 2.42, 37.24], [-1.53, 4.66, 37.24], [0.16, 3.68, 37.25], [-3.21, 5.65, 37.23], [-2.29, 3.38, 36.03], [-3.76, 8.07, 36.03], [0.82, 1.46, 35.82], [-0.89, 5.76, 35.82], [-3.12, 5.79, 34.6], [0.06, 3.55, 34.61], [-3.12, 2.42, 34.61], [0.06, 0.17, 34.61], [-4.61, 3.69, 34.61], [1.55, 5.65, 34.59], [-3.89, 7.88, 33.4], [-2.18, 3.58, 33.4], [-0.78, 5.96, 33.18], [0.7, 1.27, 33.18], [-1.54, 1.3, 31.97], [-4.71, 3.55, 31.97], [1.64, 2.42, 31.97], [-1.54, 4.67, 31.97], [0.15, 3.69, 31.98], [-3.22, 5.65, 31.96], [-2.38, 3.39, 30.8], [-3.74, 8.09, 30.79], [0.87, 1.46, 30.48], [-0.91, 5.75, 30.5], [-3.17, 5.81, 29.38], [0.09, 3.57, 29.33], [-3.08, 2.41, 29.34], [-0.01, 0.18, 29.31], [-4.67, 3.64, 29.26], [-1.6, 1.21, 29.43], [2.25, 3.44, 28.19], [-2.06, 3.56, 28.2], [-0.61, 5.88, 27.79], [0.62, 1.3, 27.7], [-1.58, 1.4, 26.63], [-4.78, 3.46, 26.78], [-4.6, 6.83, 26.55], [-1.67, 4.65, 26.72], [-0.02, 3.72, 26.2], [-3.14, 5.76, 27.0], [-2.71, 3.47, 25.73], [-3.64, 8.1, 25.72]], "largest_force_eV_per_A": 0.041}, "notes_on_the_results": {"warnings": ["In the slab of LaAlO₃, the elements' potentials have shifted from the bulk's by amounts that differ by 0.26 eV, and their mean places its edges.", "LaAlO₃'s bare levels, and so the dipole, are those of its partly filled plane, and may be far from a real surface's. So may the line-up, where the crystals hardly bond."]}, "run_times": ["structure search with the learned potential PET-MAD and D3 (142 atoms): 547 s on 16 vCPUs (AMD EPYC).", "r²SCAN+rVV10 potentials and edges of a bulk crystal in our DFT code, 2 runs (2 to 10 atoms): 6 to 9 s each on 16 vCPUs (AMD EPYC, Intel Xeon).", "HSE06 band edges of a bulk crystal in our DFT code, 2 runs (2 to 10 atoms): 4 to 6 s each on 16 vCPUs (AMD EPYC).", "r²SCAN+rVV10 relaxation of a slab in our DFT code, 7 runs (70 to 142 atoms): 53 to 198 s each on 16 vCPUs (AMD EPYC).", "r²SCAN+rVV10 single point of a slab in our DFT code, 7 runs (70 to 142 atoms): 40 to 171 s each on 16 vCPUs (AMD EPYC)."]}